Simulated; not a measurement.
{"formula": "BiSb11", "space_group": "Cm", "property": "Bader charges", "method": {"name": "r²SCAN+rVV10, with Bader's analysis of the density", "program": "our DFT code", "known_error": "In our tests on over 100 crystals, our DFT code's and VASP's mean charges of an element differed by 0.01 e in the median, and by about 0.3 e at most, in perchlorates, where our DFT code's match a calculation with all the electrons."}, "notes": ["Sites are numbered by element in the order of the structure's list, and are given only where an element's atoms differ by 0.05 e or more.", "A Bader charge is not an oxidation state: in a salt it's usually smaller, and in an alloy it also counts how the atoms share the space.", "Our own script averages the atoms' charges, and gives any maximum of the density on a bond between two like atoms of a non-metal or metalloid to those atoms.", "Electrons between the atoms, as in an electride, count as an atom's unless the density has a maximum there.", "The values leave out spin–orbit coupling."], "structure": {"cell": {"a": 7.526, "b": 13.021, "c": 8.026, "beta": 108.23}, "sites": [["Bi", "2a", 0, 0, 0], ["Sb", "2a", 0.2347, 0, 0.6994], ["Sb", "2a", 0.5009, 0, 0.5009], ["Sb", "2a", 0.7282, 0, 0.2048], ["Sb", "4b", 0.0011, 0.3333, 0.0056], ["Sb", "4b", 0.2316, 0.3326, 0.6983], ["Sb", "4b", 0.238, 0.1699, 0.2054], ["Sb", "4b", 0.4994, 0.3343, 0.5012]], "relaxed_in": "r²SCAN+rVV10", "starting_structure": "a guess, made by putting other elements into another crystal's structure, and relaxing or resizing it with learned potentials"}, "values": {"mean_charges_e": {"Bi": 0.17, "Sb": -0.02}, "charges_of_unlike_sites_e": {"Sb1": -0.04, "Sb2": 0.02, "Sb3": -0.05, "Sb4": 0.01, "Sb5": -0.03, "Sb6": -0.04, "Sb7": 0.02}, "mean_basin_volumes_Å3": {"Bi": 31.8, "Sb": 31.1}}, "ground_state": {"method": "r²SCAN+rVV10", "program": "our DFT code", "energy_above_hull_meV_per_atom": 5, "magnetic_order": "none"}, "run_times": {"this_property": ["Our DFT code, r²SCAN+rVV10 single point with Bader charges (12 atoms, 294 k-points): 44 s on 16 vCPUs (AMD EPYC)."]}}